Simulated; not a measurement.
{"formula": "Cm2AsS", "space_group": "R-3m", "property": "magnetic ground state among collinear orders", "method": {"name": "r²SCAN", "program": "dft", "known_error": "On compounds of Ce, Yb and the actinides in our tests, it told rightly whether a magnet has a net moment or is an antiferromagnet in 29 of 41, and gave moments to 30 of 43 that have no magnetic order."}, "notes": ["The moments are spins alone, and a site's is that within a sphere whose radius is about 0.4 of its atom's shortest bond.", "The values with spin–orbit coupling rest on a further run, with no atom moved and the spins started along c. All the others leave it out.", "Nearly all the compounds of Cm from which the hull is built are copies of like elements' compounds, so a missing competing phase is likelier than usual.", "r²SCAN can choose the wrong magnetic order in a metal."], "caution": "Some of these results are doubtful; see the notes after them.", "structure": {"cell": {"a": 4.114, "c": 19.918}, "sites": [["Cm", "6c", 0, 0, 0.2493], ["As", "3a", 0, 0, 0], ["S", "3b", 0, 0, 0.5]], "relaxed_in": "r²SCAN", "starting_structure": "a guess, made by putting other elements into another crystal's structure, with its cell estimated from like compounds, by learned potentials and a fit to DFT's volumes"}, "values": {"magnetic_order": "antiferromagnetic", "kind_of_order_is_decided_in_this_method": true, "net_moment_μB_per_formula_unit": 0.0, "site_moments_μB": {"Cm": [6.76, -6.76]}, "with_spin_orbit": {"sizes_of_spin_moments_μB": {"Cm": 6.58}}, "without_it_on_the_same_k_points": {"sizes_of_spin_moments_μB": {"Cm": 6.75}}, "list_of_orders": [{"order": "the ground state's order (spins opposed in 1/3 of the Cm–Cm pairs at 4.06 Å, 5/9 at 4.11 Å and all at 5.78 Å)", "energy_meV_per_magnetic_atom": -50}, {"order": "spins opposed in all of the Cm–Cm pairs at 4.06 Å, 1/3 at 4.11 Å and all at 5.78 Å", "energy_meV_per_magnetic_atom": -47}, {"order": "spins opposed in 2/3 of the Cm–Cm pairs at 4.06 Å, 5/9 at 4.11 Å and none at 5.78 Å", "energy_meV_per_magnetic_atom": -41}, {"order": "spins opposed in 1/3 of the Cm–Cm pairs at 4.06 Å, 2/3 at 4.11 Å and all at 5.78 Å", "energy_meV_per_magnetic_atom": -34}, {"order": "parallel spins", "energy_meV_per_magnetic_atom": 0}]}, "ground_state": {"method": "r²SCAN", "program": "dft", "energy_above_hull_meV_per_atom": 0}, "notes_on_the_results": {"notes": ["By their coarse meshes of k-points, the list's energies can be several meV off.", "Spins are opposed in 1/3 of the Cm–Cm pairs at 4.06 Å and in 5/9 at 4.11 Å. The spins form alternating (012) layers, 3.4 Å apart. The pairs that S bridges at over 140° are Cm–S–Cm at 5.78 Å (180°), all opposed.", "This is the lowest state found from eight collinear starts. The list's distances and energies, per Cm, are from rougher runs with fewer k-points, on the structure relaxed from parallel spins. With the two compared states relaxed and with the full k-points, this state lies 51 meV per Cm below parallel spins. The list leaves out further states, from −26 up.", "In its magnetic order, a distortion strains the crystal by up to 0.4%, which is averaged out in the structure that is given."]}}